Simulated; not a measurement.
{"series": "Adsorption of oxidants on amorphous Si₂N₂O with 1.7 NH₂, 3.4 OH and 3.4 NH per nm²", "what_changes": "the oxidant", "about": "These values are gathered from the members' own records, and the series may have further members that aren't given here. A pair of members is compared in the methods that have both. The methods disagree on it if two put it in opposite orders, each by more than any stated margin, and it's otherwise too close to tell if one is within that margin. Signs are counted likewise. A percentage is null where the mean size is within the margin. Agreement between methods doesn't show that they're right.", "quantities": [{"quantity": "adsorption energy, in eV", "methods_and_checks": ["Plane-wave PAW DFT, with one adsorbate in a periodic slab's cell. A learned potential proposed the poses, r²SCAN+rVV10 relaxed the best, and the other functionals took its lowest structure, which they relaxed again on metals and left as it was elsewhere, so another form may be lower in them. Each value is for the lowest structure found in which the adsorbate stays whole, counted from the clean slab and the free adsorbate, and is negative for binding. A member that reacted in every start, or in effect in its lowest structure, is missing. Reactions weren't searched for and no barrier was calculated, so a member with no remark on a lower product may be only metastable too. Members can also differ in their cell, as each one's coverage shows, and unlike surfaces in their slab's thickness and in how fully they're ended."], "members": [{"member": "H2O", "note": "0.8 per nm²; hydrogen-bonded; counted from a metastable form of the clean slab; its class is unchecked against measurements", "r²SCAN+rVV10": -0.89, "rev-vdW-DF2": -0.83, "RPBE-D3": -0.71, "HSE06-D3": -0.86, "ωB97M-V": -0.8}, {"member": "O2", "note": "0.8 per nm²; no bond to the surface; counted from a metastable form of the clean slab; the search also met a lower product of a reaction, at -0.35 eV in r²SCAN+rVV10; its class is unchecked against measurements", "r²SCAN+rVV10": -0.18, "rev-vdW-DF2": -0.13, "RPBE-D3": -0.13, "HSE06-D3": -0.12, "ωB97M-V": -0.17}, {"member": "O3", "note": "0.8 per nm²; hydrogen-bonded; counted from a metastable form of the clean slab; the search also met a lower product of a reaction, at -1.77 eV in r²SCAN+rVV10; its class is unchecked against measurements; its own record has a doubt", "r²SCAN+rVV10": -0.54, "rev-vdW-DF2": -0.49, "RPBE-D3": -0.42, "HSE06-D3": -0.27}], "agreement": {"margin": 0.05, "all methods": {"on_each_member's_sign": {"agree": 3, "disagree": 0}, "on_each_pair's_order": {"agree": 3, "disagree": 0}}, "rev-vdW-DF2 against r²SCAN+rVV10": {"on_each_member's_sign": {"agree": 3, "disagree": 0}, "on_each_pair's_order": {"agree": 3, "disagree": 0}, "mean_difference": 0.0533, "mean_absolute_difference_as_percent_of_the_mean_size": 9.9, "mean_absolute_difference_in_changes_between_members_as_percent_of_their_mean_size": 1.4}, "RPBE-D3 against r²SCAN+rVV10": {"on_each_member's_sign": {"agree": 3, "disagree": 0}, "on_each_pair's_order": {"agree": 3, "disagree": 0}, "mean_difference": 0.117, "mean_absolute_difference_as_percent_of_the_mean_size": 21.7, "mean_absolute_difference_in_changes_between_members_as_percent_of_their_mean_size": 18.3}, "HSE06-D3 against r²SCAN+rVV10": {"on_each_member's_sign": {"agree": 3, "disagree": 0}, "on_each_pair's_order": {"agree": 3, "disagree": 0}, "mean_difference": 0.12, "mean_absolute_difference_as_percent_of_the_mean_size": 22.4, "mean_absolute_difference_in_changes_between_members_as_percent_of_their_mean_size": 33.8}, "ωB97M-V against r²SCAN+rVV10": {"on_each_member's_sign": {"agree": 2, "disagree": 0}, "on_each_pair's_order": {"agree": 1, "disagree": 0}, "mean_difference": 0.05, "mean_absolute_difference_as_percent_of_the_mean_size": 9.3, "mean_absolute_difference_in_changes_between_members_as_percent_of_their_mean_size": 11.3}}}]}